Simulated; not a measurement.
{"property": "cleavage with guests", "host": "NiAl", "host_structure": "B2", "plane": "(1 1 0)", "guest": "Re on Ni sites", "coverage": "2.16 per nm², which is 1 in 4 of the plane's own cells", "series": ["The cleavage of B2 NiAl on (1 1 0), with guests on Ni sites, 1 in 4 cells", "The cleavage of B2 NiAl on (1 1 0), with Re on Ni sites"], "definition": "The guests lie in an ordered sheet at the cut. The work of separation is the energy to part the crystal at a cut, per unit area, and so is the sum of the two new faces' energies. The rigid one moves the two sides apart with no atom relaxed, and the traction is its slope with the opening. The relaxed work's change for each guest is the guest's energy on the new face less that in the crystal, which is the segregation energy in Rice and Wang's theory of embrittlement. A negative one weakens the crystal. The number of guests is fixed, as in a fast fracture, and every cell is neutral. The relaxed work takes them from their lowest form in the crystal to their lowest on a face, and the rigid one parts the crystal as it has relaxed around them. The rigid values are those of one cut. The cut one layer further along, or one that leaves the guests on the other half, can be weaker. Other defects of the same atoms in the crystal, such as an interstitial guest beside a vacancy, weren't searched, and may be lower. The z axis is the plane's normal, so a slab's upper face is (1 1 0).", "method": "r²SCAN in VASP 6.6.1 (a patched build), on 56 sites that are 14.2 Å thick, in a cell of 7.01 × 7.01 Å at 71°, with about 12.5 Å of vacuum once they're apart. The learned potential PET-MAD ranked the plane's cuts, of which r²SCAN's lowest was taken, and searched the clean faces for a reconstruction in this cell. It then relaxed the guest from the faces' outermost Ni sites, and from each sort of Ni site in the crystal, in 22 relaxations. r²SCAN relaxed the lowest forms, and every value and structure here is DFT's. In the crystal the plane's lattice and the cell's lean were held, and its height relaxed on the coarser mesh, so the traction at no opening isn't quite zero. Moments were tried with the guest in the crystal and on a face. In the guest's relaxations, the host's own atoms were given moments only on a face whose clean form has some. Proposed forms in which a layer peels off were left out, since in a metastable crystal they begin another phase. So were clean faces on which the search's heat or hard shakes had put an atom on another element's site, or sunk one metal below another, which takes diffusion. The slab's middle, with 8 of its atoms, was held as in the crystal. The rest was relaxed on 15 k-points, and the energy is on 36 k-points, with Methfessel–Paxton smearing of 0.2 eV and, where its faces differ, a dipole correction. A relaxation had that only if the slab has a gap and its two vacuum levels differ by over 1 eV. The closed cell has the same points in the plane, and its cut was opened by lengthening its third vector, with fewer points along that as it opens, which can move the curve's tail by up to 3% of the work. All values are from plane waves to 600 eV and the PAW datasets Ni_sv_GW, Al and Re_sv_GW (but Re_pv in PBEsol). Stresses were corrected for the basis's Pulay stress. Moments, parallel on each face, were tried on any d elements among the atoms that lose bonds. A magnetic state is given if it's over 4 meV lower, so where moments are just setting in, a traction can be too high by a few per cent of the peak. PBEsol, RPBE and r²SCAN+rVV10 repeated the key energies, and the traction at r²SCAN's peak, as single points on its structures, strained to their own lattices, but for r²SCAN+rVV10, which is on r²SCAN's. The other functionals had the starting moments of r²SCAN's magnetic states, and tried no others. Bader's charges are from critic2. Neighbours are listed out to 3.02 Å, or to 1.22 times the nearest one's distance if that is more, and gaps are those on the k-mesh. There is no spin–orbit coupling, zero-point motion or temperature.", "known_errors": "Values of this sort haven't been checked against measurements. In a few tests, a finer k-mesh, a thicker slab or single points in a second code, our DFT code, moved a guest's change in the relaxed work by about 0.01 eV, or under 1% of its cell's work. A harder search of 9 random cases moved none by over 0.01 eV. Those forms are included, but a face, or a guest on a site, may have a lower one too. The changes in the rigid work and the traction depend far more on the guest's form, and on how it lies to the cut: with N in AlN, two equally low forms give the first as 0.0 and −1.0 eV. ", "change_in_the_relaxed_work_eV_per_guest": {"r2SCAN": 0.25, "PBEsol": 0.25, "RPBE": 0.25, "r2SCAN+rVV10": 0.28}, "agreement_on_that_change": "The methods agree on the sign. They span 0.03 eV, or 12% of their mean size.", "change_in_the_relaxed_work_percent": {"r2SCAN": 2.4, "PBEsol": 2.4, "RPBE": 2.9, "r2SCAN+rVV10": 2.4}, "change_in_the_rigid_work_eV_per_guest": {"r2SCAN": 0.24, "PBEsol": 0.27, "RPBE": 0.28, "r2SCAN+rVV10": 0.27}, "change_in_the_peak_traction_percent": {"r2SCAN": 4.7, "PBEsol": 3.8, "RPBE": 5.1, "r2SCAN+rVV10": 4.4}, "agreement_on_the_traction's_change": "The methods agree on the sign. They span 1.3 percentage points, or 29% of their mean size.", "relaxed_work_of_separation_J_per_m2": {"with_guests": {"r2SCAN": 3.64, "PBEsol": 3.71, "RPBE": 2.96, "r2SCAN+rVV10": 4.13}, "clean": {"r2SCAN": 3.55, "PBEsol": 3.62, "RPBE": 2.88, "r2SCAN+rVV10": 4.03}}, "peak_traction_GPa": {"with_guests": {"r2SCAN": 29.3, "PBEsol": 28.0, "RPBE": 24.0, "r2SCAN+rVV10": 30.3}, "clean": {"r2SCAN": 28.0, "PBEsol": 27.0, "RPBE": 22.9, "r2SCAN+rVV10": 29.0}}, "cut": {"bonds_broken_in_the_cell": "16 Ni–Al of 2.48 Å, 8 Ni–Ni of 2.86 Å, 8 Al–Al of 2.86 Å", "outermost_atoms": "4 Ni + 4 Al on both faces", "gap_between_its_atomic_planes_ang": 2.02}, "perfect_crystal_r2SCAN": {"space_group": "Pm-3m (221)", "conventional_cell_to_which_the_indices_refer": {"a_ang": 2.86}, "atoms": [{"element": "Ni", "neighbours_ang": "8 Al at 2.477, 6 Ni at 2.860", "bader_charge_e": -1.86}, {"element": "Al", "neighbours_ang": "8 Ni at 2.477, 6 Al at 2.860", "bader_charge_e": 1.86}]}, "guest_in_the_crystal_r2SCAN": {"distance_from_the_cut's_middle_ang": 1.03, "neighbours_ang": "4 Al at 2.518, 4 Al at 2.529, 2 Ni at 2.871, 4 Ni at 2.883", "bader_charge_e": -3.53, "expansion_along_the_normal_ang": 0.06, "starts_on_the_coarser_mesh": [{"start": "one of the search's", "ended": "as the one given"}], "structure": {"cell_ang": [[5.721, -4.045, 0.0], [5.721, 4.045, 0.0], [0.0, -2.023, 14.221]], "atoms_ang": ["Ni 0.000 2.027 1.034", "Al -1.448 -0.001 1.058", "Ni 0.000 4.051 3.003", "Al -1.424 2.028 3.064", "Ni 0.000 6.074 5.077", "Al -1.424 4.041 5.070", "Ni 0.000 8.084 7.112", "Al -1.436 6.068 7.097", "Ni 0.000 10.108 9.186", "Al -1.432 8.099 9.129", "Ni 0.000 12.132 11.155", "Al -1.433 10.114 11.169", "Al -1.455 12.103 13.206", "Ni 2.858 2.023 1.047", "Al 1.448 -0.001 1.058", "Ni 2.877 4.044 3.056", "Al 1.424 2.028 3.064", "Ni 2.864 6.063 5.083", "Al 1.424 4.041 5.070", "Ni 2.864 8.095 7.106", "Al 1.436 6.068 7.097", "Ni 2.877 10.115 9.133", "Al 1.432 8.099 9.129", "Ni 2.858 12.135 11.142", "Al 1.433 10.114 11.169", "Ni 2.871 14.158 13.205", "Al 1.455 12.103 13.206", "Ni 5.721 2.017 1.034", "Al 4.288 -0.001 1.020", "Ni 5.721 4.037 3.095", "Al 4.289 2.014 3.060", "Ni 5.721 6.056 5.097", "Al 4.285 4.045 5.093", "Ni 5.721 8.102 7.092", "Al 4.297 6.072 7.119", "Ni 5.721 10.121 9.095", "Al 4.297 8.085 9.125", "Ni 5.721 12.141 11.155", "Al 4.273 10.114 11.131", "Ni 5.721 14.158 13.205", "Al 4.266 12.168 13.204", "Ni 8.584 2.023 1.047", "Al 7.154 -0.001 1.020", "Ni 8.565 4.044 3.056", "Al 7.153 2.014 3.060", "Ni 8.578 6.063 5.083", "Al 7.157 4.045 5.093", "Ni 8.578 8.095 7.106", "Al 7.145 6.072 7.119", "Ni 8.565 10.115 9.133", "Al 7.145 8.085 9.125", "Ni 8.584 12.135 11.142", "Al 7.169 10.114 11.131", "Ni 8.571 14.158 13.205", "Al 7.176 12.168 13.204", "Re 0.000 14.158 13.205"]}}, "guest_on_a_face_r2SCAN": {"face": "upper", "height_over_the_host's_outermost_atom_ang": -0.1, "neighbours_ang": "2 Al at 2.502, 4 Al at 2.528, 2 Ni at 2.868, 2 Ni at 2.908", "bader_charge_e": -2.89, "work_function_eV": 4.83, "starts_on_the_coarser_mesh": [{"start": "one of the search's", "ended": "as the one given"}], "structure": {"cell_ang": [[5.721, -4.045, 0.0], [5.721, 4.045, 0.0], [0.0, 0.0, 24.6]], "atoms_ang": ["Ni 0.000 2.024 6.357", "Al -1.433 0.002 6.167", "Ni 0.000 4.048 8.294", "Al -1.431 2.024 8.260", "Ni 0.000 6.069 10.265", "Al -1.431 4.047 10.302", "Ni 0.000 8.092 12.318", "Al -1.431 6.069 12.318", "Ni 0.000 10.114 14.397", "Al -1.430 8.097 14.339", "Ni 0.000 12.119 16.351", "Al -1.440 10.114 16.382", "Al -1.453 12.093 18.523", "Ni 2.860 2.024 6.354", "Al 1.433 0.002 6.167", "Ni 2.860 4.046 8.296", "Al 1.431 2.024 8.260", "Ni 2.858 6.069 10.273", "Al 1.430 4.047 10.302", "Ni 2.860 8.092 12.318", "Al 1.430 6.069 12.318", "Ni 2.881 10.114 14.373", "Al 1.429 8.097 14.339", "Ni 2.860 12.137 16.352", "Al 1.439 10.114 16.382", "Ni 2.866 14.159 18.305", "Al 1.453 12.093 18.523", "Ni 5.721 2.024 6.353", "Al 4.288 0.000 6.167", "Ni 5.721 4.045 8.294", "Al 4.289 2.024 8.256", "Ni 5.721 6.069 10.273", "Al 4.290 4.046 10.302", "Ni 5.721 8.092 12.318", "Al 4.290 6.069 12.318", "Ni 5.721 10.114 14.323", "Al 4.291 8.086 14.339", "Ni 5.721 12.155 16.351", "Al 4.303 10.114 16.362", "Ni 5.721 14.159 18.292", "Al 4.268 12.181 18.523", "Ni 8.581 2.024 6.354", "Al 7.154 0.000 6.167", "Ni 8.581 4.046 8.296", "Al 7.153 2.024 8.256", "Ni 8.583 6.069 10.273", "Al 7.151 4.046 10.302", "Ni 8.581 8.092 12.318", "Al 7.151 6.069 12.318", "Ni 8.560 10.114 14.373", "Al 7.150 8.086 14.339", "Ni 8.581 12.137 16.352", "Al 7.138 10.114 16.362", "Ni 8.575 14.159 18.305", "Al 7.173 12.181 18.523", "Re 0.000 14.159 18.423"]}}, "clean_slab_r2SCAN": {"work_function_eV": 4.87, "largest_move_from_the_crystal's_sites_ang": 0.11}, "rigid_opening_with_guests_r2SCAN": {"columns": ["opening_ang", "energy_J_per_m2", "traction_GPa"], "rows": ["0 | 0.0 | -0.4", "0.25 | 0.331 | 22.8", "0.45 | 0.863 | 29.1", "0.51 | 1.038 | 29.3", "0.65 | 1.444 | 28.3", "0.9 | 2.102 | 23.8", "1.4 | 3.002 | 13.0", "2.2 | 3.578 | 3.56", "apart | 3.827 | –"]}, "rigid_opening_clean_r2SCAN": {"columns": ["opening_ang", "energy_J_per_m2", "traction_GPa"], "rows": ["0 | 0.0 | 0.17", "0.25 | 0.322 | 21.9", "0.45 | 0.831 | 27.7", "0.52 | 1.025 | 28.0", "0.65 | 1.386 | 27.3", "0.9 | 2.027 | 23.4", "1.4 | 2.935 | 13.7", "2.2 | 3.5 | 3.41", "apart | 3.744 | –"]}, "run_times": ["r²SCAN relaxation of the crystal, in VASP (2 atoms): 230 s on 16 vCPUs (AMD EPYC).", "a search of cuts and their faces on the learned potential PET-MAD (14 atoms): 77 s on 16 vCPUs (AMD EPYC).", "r²SCAN relaxation of a slab, in VASP (14 atoms): 1,736 s on 16 vCPUs (AMD EPYC).", "r²SCAN trial of moments, in VASP (14 atoms): 523 s on 16 vCPUs (AMD EPYC).", "r²SCAN relaxation of a slab, from a shake, in VASP (14 atoms): 1,610 s on 16 vCPUs (AMD EPYC).", "a search of faces in a wider cell on the learned potential PET-MAD (56 atoms): 253 s on 16 vCPUs (Intel Xeon).", "r²SCAN relaxation of a slab, in VASP, 3 runs (56 atoms): 1,291 to 3,708 s each on 32 vCPUs (AMD EPYC).", "r²SCAN trial of moments, in VASP, 3 runs (56 atoms): 3,638 to 5,514 s each on 32 vCPUs (AMD EPYC, Intel Xeon).", "r²SCAN relaxation of a slab, from a shake, in VASP (56 atoms): 6,139 s on 32 vCPUs (AMD EPYC).", "a search of a guest's sites on the learned potential PET-MAD (56 atoms): 101 s on 16 vCPUs (AMD EPYC).", "r²SCAN single point of the closed cell, in VASP, 3 runs (56 atoms): 1,421 to 3,356 s each on 32 vCPUs (AMD EPYC).", "r²SCAN single point of a slab, in VASP, 4 runs (56 atoms): 3,327 to 10,118 s each on 32 vCPUs (AMD EPYC, Intel Xeon).", "r²SCAN single point of a partly opened cut, in VASP, 14 runs (56 atoms): 2,170 to 10,158 s each on 32 vCPUs (AMD EPYC, Intel Xeon).", "PBEsol relaxation of the crystal, in VASP (2 atoms): 21 s on 16 vCPUs (AMD EPYC).", "PBEsol single point of the closed cell, in VASP, 2 runs (56 atoms): 2,803 to 3,093 s each on 32 vCPUs (AMD EPYC, Intel Xeon).", "PBEsol single point of a slab, in VASP, 4 runs (56 atoms): 1,531 to 3,142 s each on 32 vCPUs (AMD EPYC).", "PBEsol single point of a partly opened cut, in VASP, 2 runs (56 atoms): 1,914 to 2,194 s each on 32 vCPUs (AMD EPYC).", "RPBE relaxation of the crystal, in VASP (2 atoms): 35 s on 16 vCPUs (AMD EPYC).", "RPBE single point of the closed cell, in VASP, 2 runs (56 atoms): 1,835 to 3,520 s each on 32 vCPUs (AMD EPYC, Intel Xeon).", "RPBE single point of a slab, in VASP, 4 runs (56 atoms): 2,106 to 4,300 s each on 32 vCPUs (AMD EPYC).", "RPBE single point of a partly opened cut, in VASP, 2 runs (56 atoms): 2,249 to 3,361 s each on 32 vCPUs (AMD EPYC, Intel Xeon).", "r²SCAN+rVV10 single point of the closed cell, in VASP, 2 runs (56 atoms): 1,613 to 3,369 s each on 32 vCPUs (AMD EPYC).", "r²SCAN+rVV10 single point of a slab, in VASP, 4 runs (56 atoms): 2,456 to 3,916 s each on 32 vCPUs (AMD EPYC).", "r²SCAN+rVV10 single point of a partly opened cut, in VASP, 2 runs (56 atoms): 2,231 to 3,963 s each on 32 vCPUs (AMD EPYC).", "r²SCAN relaxation of the crystal with its guest, in VASP (56 atoms): 4,246 s on 32 vCPUs (AMD EPYC)."]}